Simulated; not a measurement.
{"material": "Fm-3m HfB₁₂(110) on P-4m2 CdZnTe₂(100) [zincblende (110)]", "family": "metals on semiconductors and insulators", "design": {"substrate": "CdZnTe2", "film": "HfB12", "fit": 1}, "method": "One abrupt interface between two stoichiometric slabs in vacuum, at 0 K, with the film strained to the substrate. Indices are on the axes of each space group's standard setting. Each crystal was relaxed beforehand in r²SCAN+rVV10 in VASP. The learned potential PET-MAD ranked its faces and endings, and with D3 chose the arrangement, and but for magnetic metals and some other magnets set the film's thinning and inner displacements and each slab's far face, which DFT holds as they are. r²SCAN+rVV10 in our DFT code (PAW, 480 eV, dipole correction) relaxed up to 6 Å on each side of the interface, and the same atoms of each slab alone, for up to three pairs of endings. The values are those of the pair with the highest work of separation less the cost of its two cuts, which is the potential's less what the bare slabs gain in DFT. Band edges are those of the unstrained bulk crystals in HSE06, plus any spin–orbit shift from r²SCAN in VASP, lined up by the atoms' potentials in each slab's middle, and followed to the interface along any field there.", "check_against_measurements": {"summary": "The barriers were compared with published measurements on 249 pairs, whatever face was measured and with a pair's two barriers related by its measured gap, and were 0.45 eV off for electrons and 0.53 for holes (root mean square), with the largest misses on wide gaps. Their differences between two substrates under one metal beat predicting none, though for electrons only narrowly without the gaps of over 5 eV, but those between two metals on one substrate didn't: they were 0.44 eV off against 0.38, though 70% of those measured at 0.2 eV or more had the right sign. The works were compared with those of 62 pairs, mostly from liquid drops on ceramics or glass and then raised by 28% (the median by which the solid metals' calculated surface energies exceed their liquids' measured surface tensions), and were 0.76 J/m² too high on average, most of all on nitrides, SiC and diamond, and their differences were worse than predicting none (1.04 against 0.54 J/m²). The dipole is unchecked. Where two metals' barriers were calculated to differ by 0.65 eV or more, the measured difference was typically a third of that, so a ranking of metals is the calculation's, and may not hold in real contacts. The 25 electron barriers that were calculated at 0.6 eV or less, with 1.5 eV or more for holes, were 0.5 eV too low on average. About a fifth of the library was added after this comparison: most of its magnets, ordered alloys and semimetals, every crystal of over 24 atoms, and those with Pr, Nd or a noble gas. Eleven electron barriers with those metals, seven of them Cr's, were then 0.77 eV off, or 0.43 without Cr on BN, which was 2.2 eV too low. Three more were stopped unfinished.", "properties": {"electron barrier": {"bar": "missed, with an error in a change of substrate of 0.63 eV, against a bar of 0.40 and 1.31 for predicting no change", "least_change_taken_as_resolved": "0.65 eV"}, "hole barrier": {"bar": "missed, with an error in a change of substrate of 0.80 eV, against a bar of 0.40 and 1.71 for predicting no change", "least_change_taken_as_resolved": "0.8 eV"}}, "failed": {"a barrier's change between two metals on one substrate": "an error of 0.44 eV, against a bar of 0.40 and 0.38 for predicting no change", "work of separation": "an error in a change of 1.04 J/m², against a bar of 0.45 and 0.54 for predicting no change"}}, "known_limit": "Against measurements of liquid metals on crystals with a gap, this method's works of separation did worse than predicting no change. They are those of ideal, clean faces, and can be many times the measured ones, above all on diamond, SiC and nitrides.", "warnings": ["Under this face, CdZnTe₂'s ordered cell has planes with unlike shares of Cd and Zn, where a random alloy's are alike. So its bare levels and the values belong to this ordering and ending, and needn't be the alloy's.", "CdZnTe₂ is a small ordered cell, which stands for a crystal whose mixed atoms are usually disordered. Its gap and band edges may differ from a random one's by a few tenths of an eV.", "Nothing tests how far the two crystals would react in time, or whether this interface could be grown. Other faces, endings or oxygen contents can give very different values."], "caution": "Some of these results are doubtful; see the notes after them.", "substrate": {"formula": "CdZnTe2", "space_group": "P-4m2", "lattice_lengths_A": [4.431, 4.431, 6.381], "face": "(100)", "cells_in_the_ending": 1, "outer_planes_before_relaxing": "CdTe, ZnTe at 2.2 Å", "on_the_relaxed_bare_face": "each element's outermost atom lies at a depth of 0.0 Å for Te, 0.7 Å for Cd and 2.3 Å for Zn", "hse06_gap_eV": 1.53, "r2scan_rvv10_gap_without_spin_orbit_coupling_eV": 1.36, "spin_orbit_coupling_included": true, "bare_ionisation_energy_eV": 5.32, "bare_electron_affinity_eV": 3.79}, "film": {"formula": "HfB12", "space_group": "Fm-3m", "lattice_lengths_A": [7.364, 7.364, 7.364], "face": "(110)", "cells_in_the_ending": 1, "outer_planes_before_relaxing": "B₅, B₅ at 0.9 Å, HfB₂ at 1.8 Å, B₅ at 2.6 Å", "on_the_relaxed_bare_face": "each element's outermost atom lies at a depth of 0.0 Å for B and 2.0 Å for Hf", "note": "The lattice lengths are the unstrained crystal's, and the bare levels the strained film's.", "bare_work_function_eV": 5.16}, "fit": "3 cells of HfB₁₂(110) on 4 of CdZnTe₂(100), with [1-1-2] along [010], in 113.1 Å² and 236 atoms; the film is strained by +0.1% and −1.8% in the plane and +0.4% along its normal", "values": {"electron_barrier_eV": 0.87, "hole_barrier_eV": 0.66, "work_of_separation_J_per_m2": 1.24, "shortest_distance_across_A": 2.19, "interface_dipole_eV": 0.5}, "standard_errors": {"work_of_separation_J_per_m2": 0.01, "electron_barrier_eV": 0.02, "hole_barrier_eV": 0.02, "interface_dipole_eV": 0.03, "shortest_distance_across_A": 0.04}, "definitions": {"electron_barrier_eV": "The substrate's conduction edge less the Fermi level.", "hole_barrier_eV": "The Fermi level less the substrate's valence edge.", "work_of_separation_J_per_m2": "The energy to part the interface into two relaxed slabs, with the film still strained.", "shortest_distance_across_A": "The shortest distance between an atom of the substrate and one of the film.", "interface_dipole_eV": "How far joining raises the film's levels against the substrate's, from where a common vacuum level puts them.", "standard_errors": "Rough allowances for tied endings, a field in a slab, charge in r²SCAN's bands or a semimetal's gap on the k-mesh. They aren't statistical, and leave out the method's own error."}, "search": ["the learned potential PET-MAD, with D3's dispersion, relaxed 48 placings of 6 pairs of endings, and has a work of separation of 1.30 J/m² for this one", "CdZnTe₂ ends, before relaxing and in one cell of its face, in CdTe, ZnTe at 2.2 Å", "HfB₁₂ ends, before relaxing and in one cell of its face, in B₅, B₅ at 0.9 Å, HfB₂ at 1.8 Å, B₅ at 2.6 Å", "CdZnTe₂'s indices are on its ordered cell's axes, and its (100) is the (110) face of its parent zincblende"], "other_endings": ["in the same DFT with CdZnTe₂ ending in ZnTe, CdTe at 2.2 Å, which ranks 0.03 J/m² behind: electron barrier 0.83 eV, hole barrier 0.70 eV, dipole +0.44 eV and work of separation 1.22 J/m², with a bare ionisation energy of 5.42 eV for CdZnTe₂ and B–Zn nearest across (its joined cell's furthest atom, of Zn, moved 1.71 Å; less sure, for a rearranged joined cell)", "in the same DFT with CdZnTe₂ ending in ZnTe, CdTe at 2.2 Å and HfB₁₂ ending in HfB₂, B₅ at 0.9 Å, B₅ at 1.7 Å, HfB₂ at 2.6 Å, which ranks 0.44 J/m² behind: electron barrier 0.61 eV, hole barrier 0.92 eV, dipole −0.11 eV and work of separation 1.20 J/m², with a bare ionisation energy of 5.42 eV for CdZnTe₂, a bare work function of 4.39 eV for HfB₁₂ and B–Zn nearest across (its joined cell's furthest atom, of Zn, moved 2.53 Å; less sure, for a rearranged joined cell)", "another pair of endings ties with the first, in this ranking or in the potential's alone, so its values could have come first"], "bonding": "shortest distance across 2.19 Å (B–Cd, the film's atom first); contacts within 1.17 times their covalent radii and 0.7 Å of both atoms' shortest: B–Cd 5.3 per nm² at 2.19–2.52 Å, B–Te 4.4 per nm² at 2.27–2.41 Å", "structure": {"cell_A": [[8.861, 0.0, 0.0], [0.0, 12.761, 0.0], [0.0, 0.0, 44.8]], "symbols": "Zn Te Cd Te Zn Te Cd Te Zn Te Cd Te Zn Te Cd Te Zn Te Cd Te Zn Te Cd Te Zn Te Cd Te Zn Te Cd Te Zn Te Cd Te Zn Te Cd Te Zn Te Cd Te Zn Te Cd Te Zn Te Cd Te Zn Te Cd Te Zn Te Cd Te Zn Te Cd Te Zn Te Cd Te Zn Te Cd Te Zn Te Cd Te Zn Te Cd Te Hf B B B B B B B B B B B B Hf B B B B B B B B B B B B Hf B B B B B B B B B B B B Hf B B B B B B B B B B B B Hf B B B B B B B B B B B B Hf B B B B B B B B B B B B Hf B B B B B B B B B B B B Hf B B B B B B B B B B B B Hf B B B B B B B B B B B B Hf B B B B B B B B B B B B Hf B B B B B B B B B B B B Hf B B B B B B B B B B B B", "substrate_atoms": 80, "positions_from_the_learned_potential_A": [[2.21, 2.78, 7.51], [8.86, 1.64, 6.72], [0.0, 0.09, 9.07], [2.21, 4.72, 9.24], [2.22, 3.19, 11.39], [0.0, 1.73, 11.39], [0.0, 0.0, 13.61], [2.22, 4.65, 13.61], [2.22, 3.19, 15.82], [0.0, 1.73, 15.82], [0.0, 0.0, 18.04], [2.22, 4.65, 18.04], [2.22, 3.19, 20.25], [0.0, 1.73, 20.25], [8.82, 12.75, 22.46], [2.19, 4.71, 22.42], [2.1, 3.08, 24.48], [8.77, 1.7, 24.69], [0.33, 12.45, 26.64], [1.9, 4.5, 26.7], [2.21, 9.16, 7.51], [8.86, 8.03, 6.72], [0.0, 6.47, 9.07], [2.21, 11.1, 9.24], [2.22, 9.57, 11.39], [0.0, 8.11, 11.39], [0.0, 6.38, 13.61], [2.22, 11.03, 13.61], [2.22, 9.57, 15.82], [0.0, 8.11, 15.82], [0.0, 6.38, 18.04], [2.22, 11.03, 18.04], [2.22, 9.57, 20.25], [0.0, 8.11, 20.25], [8.83, 6.42, 22.48], [2.21, 11.05, 22.44], [2.38, 9.45, 24.57], [0.01, 8.25, 24.61], [0.22, 6.86, 26.92], [2.73, 11.07, 26.56], [6.64, 2.78, 7.51], [4.43, 1.64, 6.72], [4.43, 0.09, 9.07], [6.65, 4.72, 9.24], [6.65, 3.19, 11.39], [4.43, 1.73, 11.39], [4.43, 0.0, 13.61], [6.65, 4.65, 13.61], [6.65, 3.19, 15.82], [4.43, 1.73, 15.82], [4.43, 0.0, 18.04], [6.65, 4.65, 18.04], [6.65, 3.19, 20.25], [4.43, 1.73, 20.25], [4.45, 12.73, 22.46], [6.7, 4.62, 22.49], [6.57, 3.23, 24.77], [4.37, 1.8, 24.61], [4.4, 1.28, 27.34], [6.8, 4.84, 26.99], [6.64, 9.16, 7.51], [4.43, 8.03, 6.72], [4.43, 6.47, 9.07], [6.65, 11.1, 9.24], [6.65, 9.57, 11.39], [4.43, 8.11, 11.39], [4.43, 6.38, 13.61], [6.65, 11.03, 13.61], [6.65, 9.57, 15.82], [4.43, 8.11, 15.82], [4.43, 6.38, 18.04], [6.65, 11.03, 18.04], [6.65, 9.57, 20.25], [4.43, 8.11, 20.25], [4.49, 6.31, 22.38], [6.63, 10.99, 22.51], [6.6, 9.65, 24.87], [4.55, 7.98, 24.61], [4.01, 6.37, 26.85], [6.49, 11.65, 26.72], [2.92, 5.82, 37.95], [6.92, 5.16, 38.08], [7.8, 6.51, 37.98], [4.19, 7.67, 37.56], [7.16, 8.05, 37.69], [7.27, 3.6, 37.61], [0.6, 6.38, 37.68], [5.33, 5.01, 37.54], [5.68, 8.01, 36.78], [8.67, 3.68, 36.61], [1.04, 4.95, 36.79], [4.91, 6.4, 36.6], [5.6, 3.32, 36.73], [7.18, 5.6, 35.53], [5.33, 9.3, 35.69], [3.32, 6.43, 35.73], [5.7, 3.47, 35.01], [8.66, 3.57, 34.87], [5.79, 7.77, 34.96], [4.8, 6.35, 34.85], [0.8, 4.99, 34.94], [7.22, 3.53, 34.06], [7.19, 7.76, 34.06], [5.25, 4.94, 34.06], [0.33, 6.33, 34.06], [4.29, 7.81, 34.01], [2.81, 5.71, 33.38], [6.71, 4.95, 33.09], [7.7, 6.33, 33.1], [4.32, 7.98, 32.22], [7.05, 7.74, 32.27], [7.3, 3.52, 32.25], [0.44, 6.24, 32.34], [5.11, 5.05, 32.31], [5.71, 7.65, 31.18], [8.68, 3.73, 31.2], [1.09, 4.9, 31.48], [4.49, 6.4, 31.44], [5.73, 3.59, 31.51], [7.16, 5.65, 30.77], [5.2, 9.24, 30.53], [3.24, 6.34, 30.11], [5.91, 3.52, 29.86], [8.82, 3.22, 29.44], [5.49, 8.02, 29.34], [4.96, 6.35, 29.7], [0.55, 4.87, 29.79], [7.26, 3.29, 28.75], [7.08, 8.29, 28.95], [5.41, 4.82, 28.94], [0.18, 6.41, 29.2], [3.95, 7.43, 28.8], [5.87, 10.07, 37.95], [1.01, 9.41, 38.08], [1.89, 10.76, 37.98], [7.14, 11.92, 37.56], [1.25, 12.3, 37.69], [1.36, 7.86, 37.61], [3.55, 10.64, 37.68], [8.28, 9.27, 37.54], [8.64, 12.26, 36.78], [2.76, 7.93, 36.61], [4.0, 9.21, 36.79], [7.86, 10.65, 36.6], [8.56, 7.57, 36.73], [1.28, 9.86, 35.53], [8.28, 0.79, 35.69], [6.27, 10.68, 35.73], [8.66, 7.73, 35.01], [2.75, 7.83, 34.87], [8.74, 12.02, 34.96], [7.75, 10.6, 34.85], [3.75, 9.24, 34.94], [1.31, 7.79, 34.06], [1.28, 12.02, 34.06], [8.2, 9.2, 34.06], [3.28, 10.59, 34.06], [7.24, 12.06, 34.01], [5.82, 9.87, 33.45], [0.79, 9.17, 33.1], [1.72, 10.57, 33.16], [7.47, 12.27, 32.27], [1.47, 11.82, 31.95], [1.38, 7.69, 32.3], [3.05, 10.57, 32.09], [8.03, 9.21, 32.34], [8.77, 11.8, 31.12], [2.82, 7.56, 31.42], [3.53, 9.17, 31.15], [7.5, 10.64, 31.53], [8.64, 7.71, 31.58], [1.13, 9.63, 30.75], [8.11, 0.69, 30.88], [6.21, 10.62, 30.33], [8.4, 7.72, 29.96], [2.57, 7.94, 29.68], [8.37, 12.45, 29.44], [7.96, 10.68, 29.78], [3.91, 9.13, 29.35], [0.93, 7.95, 28.98], [1.07, 0.15, 28.97], [8.47, 9.14, 28.97], [3.18, 10.58, 28.77], [6.81, 11.72, 28.95], [8.83, 1.56, 37.95], [3.96, 0.91, 38.08], [4.84, 2.26, 37.98], [1.23, 3.42, 37.56], [4.21, 3.79, 37.69], [4.32, 12.11, 37.61], [6.5, 2.13, 37.68], [2.37, 0.76, 37.54], [2.73, 3.75, 36.78], [5.71, 12.18, 36.61], [6.95, 0.7, 36.79], [1.95, 2.15, 36.6], [2.65, 11.83, 36.73], [4.23, 1.35, 35.53], [2.37, 5.04, 35.69], [0.36, 2.18, 35.73], [2.75, 11.98, 35.01], [5.71, 12.08, 34.87], [2.84, 3.52, 34.96], [1.85, 2.09, 34.85], [6.71, 0.74, 34.94], [4.26, 12.04, 34.06], [4.23, 3.51, 34.06], [2.29, 0.69, 34.06], [6.24, 2.08, 34.06], [1.33, 3.56, 34.01], [8.68, 1.53, 33.4], [3.8, 0.62, 33.03], [4.71, 2.08, 33.13], [1.2, 3.37, 32.26], [4.15, 3.6, 32.33], [4.38, 11.68, 32.43], [6.24, 2.06, 32.28], [2.27, 0.69, 32.23], [2.72, 3.68, 31.45], [5.92, 11.69, 31.68], [6.45, 0.6, 31.35], [1.93, 2.09, 31.33], [3.09, 12.19, 31.32], [4.32, 1.68, 30.79], [2.3, 4.9, 30.13], [0.27, 2.09, 30.8], [2.32, 11.75, 29.6], [5.52, 12.24, 30.04], [2.93, 3.29, 29.69], [1.53, 2.04, 29.54], [6.77, 0.66, 29.59], [3.84, 12.37, 29.65], [4.52, 3.24, 28.95], [2.57, 0.64, 28.99], [6.06, 2.11, 28.91], [1.54, 3.76, 28.82]], "relaxed_positions_A": [[2.21, 2.78, 7.51], [8.86, 1.64, 6.72], [0.0, 0.09, 9.07], [2.21, 4.72, 9.24], [2.22, 3.19, 11.39], [0.0, 1.73, 11.39], [0.0, 0.0, 13.61], [2.22, 4.65, 13.61], [2.22, 3.19, 15.82], [0.0, 1.73, 15.82], [0.0, 0.0, 18.04], [2.22, 4.65, 18.04], [2.22, 3.19, 20.25], [0.0, 1.73, 20.25], [8.82, 12.74, 22.46], [2.19, 4.74, 22.41], [2.09, 3.1, 24.45], [8.77, 1.72, 24.67], [0.5, 12.57, 26.65], [1.97, 4.42, 26.75], [2.21, 9.16, 7.51], [8.86, 8.03, 6.72], [0.0, 6.47, 9.07], [2.21, 11.1, 9.24], [2.22, 9.57, 11.39], [0.0, 8.11, 11.39], [0.0, 6.38, 13.61], [2.22, 11.03, 13.61], [2.22, 9.57, 15.82], [0.0, 8.11, 15.82], [0.0, 6.38, 18.04], [2.22, 11.03, 18.04], [2.22, 9.57, 20.25], [0.0, 8.11, 20.25], [8.84, 6.47, 22.52], [2.23, 11.04, 22.46], [2.46, 9.41, 24.58], [0.07, 8.25, 24.69], [0.24, 6.7, 26.94], [2.81, 11.01, 26.6], [6.64, 2.78, 7.51], [4.43, 1.64, 6.72], [4.43, 0.09, 9.07], [6.65, 4.72, 9.24], [6.65, 3.19, 11.39], [4.43, 1.73, 11.39], [4.43, 0.0, 13.61], [6.65, 4.65, 13.61], [6.65, 3.19, 15.82], [4.43, 1.73, 15.82], [4.43, 0.0, 18.04], [6.65, 4.65, 18.04], [6.65, 3.19, 20.25], [4.43, 1.73, 20.25], [4.48, 12.7, 22.44], [6.74, 4.63, 22.48], [6.58, 3.3, 24.79], [4.38, 1.83, 24.57], [4.56, 1.41, 27.28], [6.77, 4.82, 27.06], [6.64, 9.16, 7.51], [4.43, 8.03, 6.72], [4.43, 6.47, 9.07], [6.65, 11.1, 9.24], [6.65, 9.57, 11.39], [4.43, 8.11, 11.39], [4.43, 6.38, 13.61], [6.65, 11.03, 13.61], [6.65, 9.57, 15.82], [4.43, 8.11, 15.82], [4.43, 6.38, 18.04], [6.65, 11.03, 18.04], [6.65, 9.57, 20.25], [4.43, 8.11, 20.25], [4.52, 6.27, 22.34], [6.66, 10.98, 22.54], [6.68, 9.7, 24.96], [4.66, 7.98, 24.55], [3.86, 6.6, 26.8], [6.6, 11.71, 26.75], [2.88, 5.79, 38.05], [6.87, 5.13, 38.18], [7.75, 6.48, 38.08], [4.14, 7.64, 37.66], [7.12, 8.02, 37.79], [7.23, 3.58, 37.7], [0.55, 6.36, 37.78], [5.28, 4.99, 37.63], [5.64, 7.98, 36.88], [8.62, 3.65, 36.71], [1.0, 4.93, 36.89], [4.86, 6.37, 36.7], [5.56, 3.29, 36.83], [7.14, 5.58, 35.63], [5.28, 9.27, 35.79], [3.27, 6.4, 35.83], [5.66, 3.45, 35.11], [8.62, 3.54, 34.96], [5.75, 7.74, 35.06], [4.76, 6.32, 34.95], [0.76, 4.96, 35.04], [7.17, 3.51, 34.16], [7.14, 7.74, 34.16], [5.2, 4.92, 34.16], [0.29, 6.31, 34.16], [4.24, 7.78, 34.1], [2.75, 5.67, 33.44], [6.68, 4.94, 33.21], [7.65, 6.3, 33.2], [4.21, 7.83, 32.36], [7.0, 7.72, 32.37], [7.25, 3.49, 32.35], [0.38, 6.23, 32.42], [5.1, 4.99, 32.4], [5.63, 7.69, 31.32], [8.65, 3.65, 31.33], [0.99, 4.89, 31.55], [4.5, 6.34, 31.51], [5.71, 3.55, 31.57], [7.1, 5.61, 30.87], [5.18, 9.25, 30.45], [3.19, 6.31, 30.19], [5.92, 3.5, 29.91], [8.8, 3.18, 29.5], [5.47, 7.95, 29.4], [4.89, 6.3, 29.76], [0.53, 4.84, 29.85], [7.28, 3.21, 28.77], [7.04, 8.3, 28.99], [5.35, 4.81, 29.0], [0.15, 6.38, 29.27], [3.89, 7.38, 28.85], [5.83, 10.04, 38.05], [0.97, 9.39, 38.18], [1.85, 10.74, 38.08], [7.1, 11.9, 37.66], [1.21, 12.27, 37.79], [1.32, 7.83, 37.7], [3.51, 10.61, 37.78], [8.24, 9.24, 37.63], [8.59, 12.23, 36.88], [2.72, 7.9, 36.71], [3.95, 9.18, 36.89], [7.82, 10.63, 36.7], [8.51, 7.55, 36.83], [1.23, 9.83, 35.63], [8.24, 0.76, 35.79], [6.23, 10.66, 35.83], [8.62, 7.7, 35.11], [2.71, 7.8, 34.96], [8.7, 12.0, 35.06], [7.71, 10.57, 34.95], [3.71, 9.22, 35.04], [1.27, 7.76, 34.16], [1.24, 11.99, 34.16], [8.16, 9.17, 34.16], [3.24, 10.56, 34.16], [7.2, 12.04, 34.1], [5.74, 9.79, 33.48], [0.74, 9.14, 33.19], [1.68, 10.52, 33.23], [7.4, 12.21, 32.37], [1.39, 11.82, 32.11], [1.31, 7.68, 32.39], [3.08, 10.52, 32.24], [7.98, 9.17, 32.43], [8.71, 11.78, 31.24], [2.73, 7.59, 31.47], [3.61, 9.15, 31.32], [7.46, 10.6, 31.6], [8.57, 7.69, 31.64], [1.14, 9.61, 30.8], [8.07, 0.65, 30.94], [6.18, 10.61, 30.36], [8.34, 7.68, 30.02], [2.5, 7.85, 29.7], [8.37, 12.41, 29.55], [7.92, 10.66, 29.85], [3.79, 9.1, 29.44], [0.86, 7.91, 28.99], [1.02, 0.15, 28.94], [8.42, 9.12, 29.02], [3.1, 10.52, 28.81], [6.81, 11.73, 29.0], [8.78, 1.54, 38.05], [3.92, 0.88, 38.18], [4.8, 2.23, 38.08], [1.19, 3.39, 37.66], [4.16, 3.77, 37.79], [4.27, 12.08, 37.7], [6.46, 2.1, 37.78], [2.33, 0.73, 37.63], [2.69, 3.72, 36.88], [5.67, 12.16, 36.71], [6.91, 0.67, 36.89], [1.91, 2.12, 36.7], [2.61, 11.8, 36.83], [4.19, 1.32, 35.63], [2.33, 5.02, 35.79], [0.32, 2.15, 35.83], [2.71, 11.96, 35.11], [5.67, 12.05, 34.96], [2.79, 3.49, 35.06], [1.8, 2.07, 34.95], [6.66, 0.71, 35.04], [4.22, 12.01, 34.16], [4.19, 3.48, 34.16], [2.25, 0.66, 34.16], [6.19, 2.05, 34.16], [1.29, 3.53, 34.1], [8.65, 1.53, 33.46], [3.76, 0.62, 33.16], [4.67, 2.05, 33.24], [1.22, 3.42, 32.38], [4.14, 3.55, 32.41], [4.33, 11.75, 32.48], [6.2, 2.05, 32.38], [2.24, 0.65, 32.32], [2.71, 3.61, 31.5], [5.86, 11.69, 31.73], [6.43, 0.58, 31.45], [1.84, 2.05, 31.48], [2.98, 12.08, 31.37], [4.31, 1.64, 30.8], [2.26, 4.87, 30.2], [0.23, 2.03, 30.82], [2.26, 11.72, 29.62], [5.48, 12.19, 30.07], [2.94, 3.3, 29.73], [1.55, 2.01, 29.65], [6.73, 0.64, 29.68], [3.78, 12.31, 29.72], [4.51, 3.26, 28.99], [2.51, 0.59, 29.05], [6.07, 2.09, 28.96], [1.53, 3.75, 28.9]], "largest_force_eV_per_A": 0.03}, "notes_on_the_results": {"warnings": ["The joined cell has rearranged, moving an atom of Cd in CdZnTe₂ by 1.5 Å, and another search could end elsewhere."]}, "run_times": ["structure search with the learned potential PET-MAD and D3 (236 atoms): 844 s on 16 vCPUs (AMD EPYC).", "r²SCAN+rVV10 potentials and edges of a bulk crystal in our DFT code (4 atoms): 5 s on 16 vCPUs (AMD EPYC).", "HSE06 band edges of a bulk crystal in our DFT code (4 atoms): 8 s on 16 vCPUs (AMD EPYC).", "r²SCAN+rVV10 relaxation of a slab in our DFT code, 8 runs (80 to 236 atoms): 106 to 3,926 s each on 16 vCPUs (Intel Xeon).", "r²SCAN+rVV10 single point of a slab in our DFT code, 3 runs (236 atoms): 436 to 751 s each on 60 vCPUs (Intel Xeon).", "r²SCAN+rVV10 single point of a slab in our DFT code, 4 runs (80 to 156 atoms): 165 to 372 s each on 16 vCPUs (Intel Xeon)."]}